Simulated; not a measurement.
{"formula": "Sc3PtC", "space_group": "Imma", "property": "orbital make-up of the electronic states", "method": {"name": "r²SCAN, with Löwdin's projections of the states", "program": "our DFT code", "known_error": "In our tests on 61 crystals, our DFT code and VASP agreed within 0.05 eV on a centre and 1 point on a share nine times in ten, but another choice of orbitals often changes a share by 10 to 60% of itself, and typically moves a centre by 0.1 eV, or by 0.3 for an early metal's d and 0.7 for a metal's p."}, "notes": ["Our DFT code projects the states on free atoms' orbitals, made orthogonal by Löwdin's method, and our own script averages over energy, so counts and shares are approximate.", "A shell's centre is the mean energy of the middle 80% of its filled states, over all its element's atoms, and its marks are the means around their 10% and 90% points. Its count includes its share of the bonds, so a formally empty shell has one too.", "Energies are from the Fermi level, and states are counted down to −12 eV, or −17 for Sc 3d and C 2p. A shell may have gaps between its marks, so its centre is a mean and needn't be a level. Weight in a distant band can pull a mark far out, and the centre too.", "Densities of states are of both spins, and are converged to about 5%, except beside narrow peaks and in dips. Those at the Fermi level are averaged over about 0.1 eV, so beside a steep edge they take in its tail.", "The rest of the states lies in shells that aren't named, such as most elements' outer s, or in no orbital, as between the atoms. Most metals' empty p shells aren't projected on, so their neighbours' counts and shares take in part of that weight.", "The d shell of Sc is wide enough to take in part of the neighbours' states, so its weight in the filled states and at the Fermi level can be too high.", "These states are calculated without spin–orbit coupling, which would split Pt 5d."], "values": {"filled_shells": {"Sc 3d": {"electrons_per_atom": 1.7, "centre_eV": -2.18, "lower_mark_eV": null, "upper_mark_eV": -0.2}, "Pt 5d": {"electrons_per_atom": 9.0, "centre_eV": -3.35, "lower_mark_eV": -3.8, "upper_mark_eV": -2.6}, "C 2p": {"electrons_per_atom": 3.6, "centre_eV": -2.3, "lower_mark_eV": -3.9, "upper_mark_eV": -1.2}}, "states_at_the_fermi_level_per_eV_per_atom": 0.92, "mean_states_per_eV_per_atom_in_ranges_from_the_fermi_level": {"−1.5 to 0 eV": 0.48, "−0.3 to 0 eV": 0.74, "0 to 0.3 eV": 0.95, "0 to 1.5 eV": 0.52}, "shares_at_the_fermi_level_percent": {"Sc 3d": 68, "Pt 5d": 4, "C 2p": 3, "the rest": 26}, "states_at_the_fermi_level_per_eV_per_atom_of_its_element": {"Sc 3d": 1.04, "Pt 5d": 0.16, "C 2p": 0.14}}, "structure": {"cell": {"a": 6.318, "b": 8.79, "c": 6.269}, "sites": [["Sc", "4e", 0, 0.25, 0.0879], ["Sc", "8g", 0.25, 0.5471, 0.25], ["Pt", "4e", 0, 0.25, 0.5112], ["C", "4a", 0, 0, 0]], "relaxed_in": "r²SCAN", "starting_structure": "a guess, made by putting other elements into another crystal's structure, and relaxing or resizing it with learned potentials"}, "ground_state": {"method": "r²SCAN", "program": "our DFT code", "energy_above_hull_meV_per_atom": 7, "magnetic_order": "none"}, "notes_on_the_results": {"notes": ["Part of Sc 3d lies far down, among the s bands, which pull its lower mark down to −5.5 eV, so that isn't given as a value.", "Within 1.5 eV of the Fermi level the density of states, per eV and atom and averaged over about 0.1 eV, is highest (1.00) at +0.10 eV. It stays above half of that from −0.72 to +0.53 eV. Within 1.5 eV of the Fermi level it is lowest (0.17) at +1.00 eV."]}, "run_times": {"this_property": ["Our DFT code, r²SCAN single point with density of states (10 atoms, 8×8×8 k-mesh, 15×15×15 k-mesh for the density of states): 28 s on 16 vCPUs (AMD EPYC)."]}}